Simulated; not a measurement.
{"formula": "VFe4AlSi2", "space_group": "R-3m", "property": "lattice thermal conductivity", "of": {"temperature_K": 300}, "method": {"name": "the phonons' Boltzmann equation with three-phonon, four-phonon and isotope scattering, and wave-like tunnelling between branches, on forces from r²SCAN", "program": "The DFT code, phono3py 4.13 and FourPhonon 1.3, with our own scripts for the force constants", "known_error": "In our test of r²SCAN near 300 K on 44 crystals that are bonded in three dimensions, it lay typically 13% above single crystals' measured values and 50% above polycrystals', and one in ten was off by a factor of 2."}, "notes": ["The conductivity is a mean over directions, for the perfect lattice as it is at 0 K, whether or not that survives to this temperature.", "The force constants were fitted to the forces in 108 randomly displaced supercells, with Born charges found by perturbation theory with r²SCAN.", "The strongest bonds set the cubic forces' share, which says little of a loosely held atom.", "The carriers' medians are weighted by the heat that each mode carries, and that of the free path needn't be the product of the other two. These medians follow whichever modes still carry the heat, so more scattering can raise them.", "Branches are counted from the lowest at each wavevector.", "The phonons' mesh has 1,521 wavevectors, and a listed mode's share of the heat is that of all its equivalent wavevectors together. The modes nearest Γ also stand for the longer waves that the mesh misses, so their shares, and those of the lowest frequencies, depend on the mesh.", "The grains' walls are taken to scatter every phonon. The values by axis within one grain include tunnelling.", "The crystal is taken as perfectly ordered, and any mixing of its elements on one kind of site, as in a solid solution, would usually lower the conductivity, and greatly if their masses differ widely.", "An element's sites are numbered in the order in which the structure lists them.", "Wavevectors q are in the reciprocal axes of the conventional cell.", "The remaining notes are on the crystal's structure and ground state.", "In an intermetallic compound, boride, carbide or silicide of a transition metal, the gap in r²SCAN can be too wide as well as too narrow."], "structure": {"cell": {"a": 3.92, "c": 19.24}, "sites": [["V", "3a", 0, 0, 0], ["Fe", "6c", 0, 0, 0.1236], ["Fe", "6c", 0, 0, 0.3732], ["Al", "3b", 0, 0, 0.5], ["Si", "6c", 0, 0, 0.2486]], "relaxed_in": "r²SCAN", "starting_structure": "a guess, made by putting other elements into another crystal's structure, and relaxing or resizing it with learned potentials"}, "values": {"conductivity_W_per_m_K": 52, "conductivity_by_axis_W_per_m_K": {"a": 54, "b": 54, "c": 49}, "isotopically_pure_conductivity_W_per_m_K": 57, "conductivity_in_100_nm_grains_W_per_m_K": 33, "conductivity_by_axis_within_one_100_nm_grain_W_per_m_K": {"a": 34, "b": 34, "c": 31}, "frequency_below_which_heat_is_carried_in_100_nm_grains_cm-1": {"50%": 212, "90%": 314}, "percent_of_heat_by_the_lowest_three_branches_in_100_nm_grains": 47, "lattice_thermal_diffusivity_mm2_per_s": 16, "isochoric_heat_capacity_MJ_per_m3_K": 3.22, "heat_carriers": {"median_free_path_nm": 42, "median_speed_km_per_s": 3.7, "median_lifetime_ps": 14, "percent_of_heat_capacity_that_carries_half_the_heat": 7.2}, "frequency_below_which_heat_is_carried_cm-1": {"50%": 200, "90%": 304}, "percent_of_heat_by_frequency_cm-1": {"0 to 50": 7, "50 to 100": 10, "100 to 150": 11, "150 to 200": 21, "200 to 250": 25, "250 to 300": 15, "300 to 350": 7, "over 350": 3}, "percent_of_heat_by_branch": {"1": 18, "2": 16, "3": 21, "4": 8, "5": 11, "6": 4, "7 to 24": 22}, "modes_that_carry_the_most_heat": [{"branch": 3, "at": "q = (1/13, 0, 0)", "equivalent_wavevectors": 6, "frequency_cm-1": 64, "speed_km_per_s": 8.3, "lifetime_ps": 47, "percent_of_heat": 2.3}, {"branch": 3, "at": "q = (1/13, 0, 1/3)", "equivalent_wavevectors": 6, "frequency_cm-1": 79, "speed_km_per_s": 8.2, "lifetime_ps": 36, "percent_of_heat": 1.4}, {"branch": 1, "at": "q = (1/13, 0, 0)", "equivalent_wavevectors": 6, "frequency_cm-1": 37, "speed_km_per_s": 4.9, "lifetime_ps": 78, "percent_of_heat": 1.4}, {"branch": 2, "at": "q = (1/13, 0, 0)", "equivalent_wavevectors": 6, "frequency_cm-1": 38, "speed_km_per_s": 5.0, "lifetime_ps": 73, "percent_of_heat": 1.3}, {"branch": 1, "at": "q = (0, 1/13, 1/3)", "equivalent_wavevectors": 6, "frequency_cm-1": 47, "speed_km_per_s": 4.8, "lifetime_ps": 65, "percent_of_heat": 0.9}, {"branch": 3, "at": "q = (0, 0, 1/3)", "equivalent_wavevectors": 2, "frequency_cm-1": 48, "speed_km_per_s": 8.3, "lifetime_ps": 64, "percent_of_heat": 0.8}, {"branch": 3, "at": "q = (0, 1/13, 1/3)", "equivalent_wavevectors": 6, "frequency_cm-1": 80, "speed_km_per_s": 8.2, "lifetime_ps": 21, "percent_of_heat": 0.8}, {"branch": 3, "at": "q = (1/13, 1/13, 1/3)", "equivalent_wavevectors": 12, "frequency_cm-1": 118, "speed_km_per_s": 7.8, "lifetime_ps": 14, "percent_of_heat": 0.8}], "heat_capacity_weighted_anharmonic_linewidth_percent_of_frequency": 0.2, "cubic_forces_at_classical_thermal_displacements_percent_of_harmonic": 10, "four_phonon_percent_of_heat_carrying_phonons_scattering": 6, "tunnelling_percent_of_conductivity": 0}, "ground_state": {"method": "r²SCAN", "program": "dft", "energy_above_hull_meV_per_atom": 0, "magnetic_order": "none"}, "notes_on_the_results": {"notes": ["The conductivity would be 8% higher without four-phonon scattering, and 1% lower in the relaxation-time approximation.", "Our own correction for the longest sound waves, which phono3py's mesh samples poorly, gives 5% of the conductivity.", "By the fitted force constants, the lowest optical mode at Γ is 211 cm⁻¹, moving the atoms mostly perpendicular to c, with 61% of its kinetic energy on Fe (39% on Fe1 and 22% on Fe2), 28% on V and 11% on Al; and the lowest mode of the waves that double the cell, at q = (0, 0, 3/2), is 119 cm⁻¹, moving the atoms mostly perpendicular to c, with 59% of its kinetic energy on Fe (52% on Fe2), 29% on V and 12% on Si. A mode can be low because its atoms are heavy, so these shares needn't show which atom is held most loosely.", "A separate calculation of its harmonic spectrum, by frozen waves, found no imaginary mode at its own wavevectors."]}, "run_times": {"this_property": ["Drawing of randomly displaced supercells: 1 s on 4 vCPUs (AMD EPYC).", "r²SCAN single point, 48 runs: from 16 s (24 atoms, 30 k-points) to 38 s (40 atoms, 15 k-points) on 4 vCPUs (AMD EPYC), summing to 21 min.", "r²SCAN single point, 64 runs: from 8 s (32 atoms, 3×3×3 k-mesh) to 22 s (40 atoms, 48 k-points) on 16 vCPUs (AMD EPYC), summing to 13 min.", "r²SCAN DFPT permittivity and Born charges with their ground state (8 atoms, 500 k-points, further k-points of its own for the field's response): 17 s on 16 vCPUs (AMD EPYC).", "phono3py and FourPhonon, phonon Boltzmann transport with three-phonon scattering and randomly sampled four-phonon processes, after a fit of force constants to given forces (8 atoms, 1,521 three-phonon q-points): 3.0 min on 16 vCPUs (Intel Xeon).", "Together these used 5.9 vCPU-hours."]}}